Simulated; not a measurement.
{"formula": "FrIn5S8", "space_group": "C2/m", "property": "orbital make-up of the electronic states", "method": {"name": "r²SCAN, with Löwdin's projections of the states", "program": "our DFT code", "known_error": "In our tests on 61 crystals, our DFT code and VASP agreed within 0.05 eV on a centre and 1 point on a share nine times in ten, but another choice of orbitals often changes a share by 10 to 60% of itself, and typically moves a centre by 0.1 eV, or by 0.3 for an early metal's d and 0.7 for a metal's p."}, "notes": ["Our DFT code projects the states on free atoms' orbitals, made orthogonal by Löwdin's method, and our own script averages over energy, so counts and shares are approximate.", "A shell's centre is the mean energy of the middle 80% of its filled states, over all its element's atoms, and its marks are the means around their 10% and 90% points. Its count includes its share of the bonds, so a formally empty shell has one too.", "Energies are from the valence-band top, and states are counted down to −17 eV. A shell may have gaps between its marks, so its centre is a mean and needn't be a level. Weight in a distant band can pull a mark far out, and the centre too.", "The shares of the highest filled and the lowest empty state are means over any states that are degenerate with them. Those within 0.3 eV can differ, since a flatter band nearby can outweigh that state.", "The rest of the states lies in shells that aren't named, such as most elements' outer s, or in no orbital, as between the atoms. Most metals' empty p shells aren't projected on, so their neighbours' counts and shares take in part of that weight.", "These states are calculated without spin–orbit coupling, which would split In 5p.", "The remaining notes are on the crystal's structure and ground state.", "Nearly all the compounds of Fr from which the hull is built are copies of like elements' compounds, so a missing competing phase is likelier than usual.", "The gap in r²SCAN is typically 20 to 30% too narrow, by our tests."], "values": {"filled_shells": {"In 5s": {"electrons_per_atom": 0.9, "centre_eV": -5.48, "lower_mark_eV": -12.2, "upper_mark_eV": -3.1}, "In 5p": {"electrons_per_atom": 1.5, "centre_eV": null, "lower_mark_eV": null, "upper_mark_eV": -1.3}, "S 3p": {"electrons_per_atom": 4.7, "centre_eV": -1.79, "lower_mark_eV": -4.6, "upper_mark_eV": -0.3}}, "shares_within_0.3_eV_of_the_valence_band_top_percent": {"S 3p": 96, "In 5p": 1, "the rest": 3}, "shares_within_0.3_eV_of_the_conduction_band_bottom_percent": {"In 5s": 46, "S 3p": 25, "In 5p": 11, "the rest": 18}, "shares_of_the_highest_filled_state_percent": {"S 3p": 97, "the rest": 2}, "shares_of_the_lowest_empty_state_percent": {"In 5s": 47, "S 3p": 15, "In 5p": 7, "the rest": 31}}, "structure": {"cell": {"a": 19.224, "b": 3.896, "c": 9.419, "beta": 102.38}, "sites": [["Fr", "2a", 0, 0, 0], ["In", "2d", 0, 0.5, 0.5], ["In", "4i", 0.1519, 0, 0.4383], ["In", "4i", 0.2094, 0, 0.8403], ["S", "4i", 0.0814, 0, 0.6393], ["S", "4i", 0.2642, 0, 0.347], ["S", "4i", 0.3325, 0, 0.0168], ["S", "4i", 0.42, 0, 0.6901]], "relaxed_in": "r²SCAN", "starting_structure": "a guess, made by putting other elements into another crystal's structure, with its cell estimated from like compounds, by learned potentials and a fit to DFT's volumes"}, "ground_state": {"method": "r²SCAN", "program": "our DFT code", "energy_above_hull_meV_per_atom": 0, "magnetic_order": "none"}, "notes_on_the_results": {"notes": ["Part of In 5p lies far down, among the s bands, which pull its lower mark down to −12.3 eV, and can pull its centre too, which comes out at −5.55 eV, so neither is given as a value."]}, "run_times": {"this_property": ["Our DFT code, r²SCAN single point with density of states (14 atoms, 147 k-points, 1,350-point k-mesh for the density of states): 96 s on 16 vCPUs (Intel Xeon)."]}}